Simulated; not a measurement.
{"property": "energy of slip along a plane", "host": "GaN", "host_structure": "wurtzite", "slip": "slip by 1/3[1 -1 0 0] on (0 0 0 1), in the glide set", "condition": "2×10²⁰ free holes per cm³", "series": ["The slip by 1/3[1 -1 0 0] on (0 0 0 1), in the glide set in wurtzite GaN, by free carriers"], "definition": "It's the generalised stacking-fault energy: the excess over the perfect crystal, for each unit of area, as the crystal above a plane slips on that below. Its highest value is the unstable fault energy, and isn't a dislocation's Peierls barrier. On the straight path the atoms and the cell relax only along the normal. No atom relaxes along the vector, and the plane keeps its smallest cell, so a lower route may exist. Where the plane has unlike gaps between its layers of atoms, the curve is for one of them, which the structure shows. The carriers have a uniform background of opposite charge in place of dopants, in the neutral crystal's lattice. The smearing weakens their binding, and a deep level can draw only on the carriers of this short cell.", "method": "r²SCAN, with plane waves and PAW, in a leaning periodic cell of 16 atoms with no vacuum, and one slip plane in its 21 Å. The learned potential PET-MAD mapped 77 shifts, up to 0.6 Å to either side of the straight path, in the unstrained neutral crystal. It found no route over 4% lower, and r²SCAN's top fell by under 2% when it was shaken and freed sideways. The plane waves faded out smoothly about a cutoff of 510 eV, with Gaussian smearing of 0.1 eV, and energies are taken to zero width. It was relaxed on 12×12×1 k-points, and its energy is on 25×25×2. The DFT code's search for lower electronic states ran on each final structure, and included magnetic ones. HSE06, PBEsol and LDA repeated the highest points and the end as single points on r²SCAN's structures, at 480, 480 and 480 eV. The structures were scaled by 1.000 for PBEsol and 0.991 for LDA, which brings the pure host to that functional's own volume. HSE06 took the coarser mesh, and its energies add r²SCAN's change from that to the finer one. There is no spin–orbit coupling, and no vibration or temperature. Neighbours are listed out to 2.37 Å, or to 1.22 times the nearest one's distance if that is more.", "known_errors": "The energy of slip hasn't been checked against measurements. Cells half as long again moved six curves' tops by 0.3% on average. A search on a wider grid, with about four times the points, found no lower unbroken path for any of 20 curves drawn at random. The effect of strain or of carriers hasn't been checked against measurements.", "geometry_r2SCAN": {"vector_in_the_printed_cells_ang": [0.0, 1.838, 0.0], "its_length_ang": 1.838, "gap_between_the_atomic_planes_ang": 0.639}, "straight_path": {"highest_energy_mJ_per_m2": {"r2SCAN": 1866, "HSE06": 1892, "PBEsol": 1790, "LDA": 1905}, "agreement": "The methods agree on the sign. They span 115, or 6% of their mean size.", "its_share_of_the_vector": 0.5, "steepest_slope_r2SCAN_GPa": 32.27, "curve_r2SCAN": {"share_of_the_vector": [0.1, 0.2, 0.3, 0.4, 0.5, 0.6, 0.7, 0.8, 0.9, 1.0], "energy_mJ_per_m2": [298, 869, 1398, 1744, 1866, 1759, 1425, 908, 346, 51.6], "restoring_stress_GPa": [27.59, 31.84, 24.52, 12.88, 0.39, -12.1, -23.84, -31.27, -27.21, 0.0], "expansion_along_the_normal_ang": [0.03, 0.08, 0.13, 0.16, 0.17, 0.16, 0.13, 0.08, 0.03, 0.01], "shortest_distance_across_the_plane_ang": ["N–Ga 1.88", "N–Ga 1.84", "N–Ga 1.82", "N–Ga 1.80", "N–Ga 1.80", "N–Ga 1.81", "N–Ga 1.82", "N–Ga 1.84", "N–Ga 1.88", "N–Ga 1.95"]}, "at_the_highest_point_r2SCAN": {"on_the_coarser_mesh_mJ_per_m2": 1866, "nearest_inequivalent_atoms": [{"element": "N", "height_ang": -2.99, "neighbours_ang": "4 Ga at 1.947", "bader_charge_e": -1.66}, {"element": "Ga", "height_ang": -2.35, "neighbours_ang": "1 N at 1.923, 3 N at 1.947", "bader_charge_e": 1.69}, {"element": "N", "height_ang": -0.42, "neighbours_ang": "2 Ga at 1.802, 1 Ga at 1.923", "bader_charge_e": -1.62}, {"element": "Ga", "height_ang": 0.42, "neighbours_ang": "2 N at 1.802, 1 N at 1.932", "bader_charge_e": 1.61}, {"element": "N", "height_ang": 2.35, "neighbours_ang": "1 Ga at 1.932, 3 Ga at 1.952", "bader_charge_e": -1.66}, {"element": "Ga", "height_ang": 3.01, "neighbours_ang": "1 N at 1.937, 3 N at 1.952", "bader_charge_e": 1.66}], "cell_ang": [[3.184, 0.0, 0.0], [1.592, 2.757, 0.0], [0.0, 0.919, 20.911]], "atoms_ang": ["Ga 1.592 0.919 0.316", "N 1.592 0.919 2.258", "Ga 3.184 1.838 2.908", "N 3.184 1.838 4.852", "Ga 1.592 0.919 5.500", "N 1.592 0.919 7.446", "Ga 3.184 1.838 8.089", "N 3.184 1.838 10.012", "Ga 1.592 1.838 10.856", "N 1.592 1.838 12.788", "Ga 3.184 2.757 13.445", "N 3.184 2.757 15.383", "Ga 1.592 1.838 16.040", "N 1.592 1.838 17.979", "Ga 3.184 2.757 18.634", "N 3.184 2.757 20.574"]}}, "energy_at_the_straight_path's_end_mJ_per_m2": {"r2SCAN": 51.6, "HSE06": 70.2, "PBEsol": 42.7, "LDA": 39.8}, "perfect_crystal_r2SCAN": {"space_group": "P6_3mc (186)", "unstrained_cell_to_which_the_indices_refer": {"a_ang": 3.184, "b_ang": 3.184, "c_ang": 5.184, "alpha": 90.0, "beta": 90.0, "gamma": 120.0}, "bulk_modulus_at_fixed_shape_and_sites_GPa": 197, "unstrained_gap_eV": 2.37, "atoms": [{"element": "Ga", "neighbours_ang": "3 N at 1.946, 1 N at 1.953", "bader_charge_e": 1.67}, {"element": "N", "neighbours_ang": "3 Ga at 1.946, 1 Ga at 1.953", "bader_charge_e": -1.66}]}, "run_times": ["r²SCAN relaxation of the perfect crystal, in the DFT code (4 atoms): 12 s on 8 vCPUs (AMD EPYC).", "a search of paths of slip on the learned potential PET-MAD (12 atoms): 25 s on 16 vCPUs (AMD EPYC).", "r²SCAN single points of the perfect crystal, in the DFT code (16 atoms): 33 s on 8 vCPUs (AMD EPYC).", "r²SCAN relaxations and single points along a slip, in the DFT code, 2 runs (16 atoms): 166 to 779 s each on 16 vCPUs (AMD EPYC).", "HSE06 single points on r²SCAN's structures, in the DFT code (16 atoms): 211 s on 16 vCPUs (AMD EPYC).", "PBEsol search for the perfect crystal's volume, in the DFT code (4 atoms): 4 s on 8 vCPUs (AMD EPYC).", "PBEsol single points on r²SCAN's structures, in the DFT code (16 atoms): 73 s on 16 vCPUs (AMD EPYC).", "LDA search for the perfect crystal's volume, in the DFT code (4 atoms): 4 s on 8 vCPUs (AMD EPYC).", "LDA single points on r²SCAN's structures, in the DFT code (16 atoms): 68 s on 16 vCPUs (AMD EPYC)."]}